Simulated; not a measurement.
{"formula": "CsRuO4", "space_group": "I4_1/a", "property": "magnetic ordering temperature, exchange couplings and magnons", "method": {"name": "r²SCAN fit to collinear orders' energies, with a classical Monte Carlo", "program": "The DFT code and UppASD 6.0.2", "known_error": "On insulators in our tests, it came within a quarter of the measured ordering temperature for 8 of 17, and was mostly too high."}, "notes": ["These values belong to the calculated collinear order, which may well not be the real one, and another order would have others.", "The couplings are from the energies of collinear orders, with the relaxed crystal held. 12 runs were made, in cells of up to 24 atoms. The k-meshes have 36 to 75 points.", "The Curie–Weiss temperature is much rougher than an ordering temperature, and can have the wrong sign where couplings compete.", "A coupling's neighbours are the number of such pairs that an atom of its first site has, on average.", "With the same couplings, quantum spins S would have mean-field and Curie–Weiss temperatures (S + 1)/S times as large as these classical ones.", "The remaining notes are on the crystal's structure and ground state.", "r²SCAN can choose the wrong magnetic order, or give one to a crystal that really has none."], "caution": "Some of these results are doubtful; see the notes after them.", "values": {"neel_temperature_K": 3.4, "mean_field_temperature_K": 6.7, "curie_weiss_temperature_K": -5.8, "model_keeps_the_order": null, "magnon_bandwidth_meV": null, "mean_spins_with_what_they_induce_μB": {"Ru": 1.0}, "chief_couplings": [{"pair": "Ru–Ru", "distance_Å": 4.68, "neighbours": 4, "spins": "half opposed", "J_meV": -0.12}, {"pair": "Ru–Ru", "distance_Å": 5.87, "neighbours": 4, "spins": "opposed", "J_meV": -0.35}, {"pair": "Ru–Ru", "distance_Å": 7.51, "neighbours": 4, "spins": "half opposed", "J_meV": 0.01}, {"pair": "Ru–Ru", "distance_Å": 8.3, "neighbours": 4, "spins": "parallel", "J_meV": 0.08}, {"pair": "Ru–Ru", "distance_Å": 8.4, "neighbours": 8, "spins": "half opposed", "J_meV": 0.0}]}, "structure": {"origin_choice": 2, "cell": {"a": 5.866, "c": 14.602}, "sites": [["Cs", "4a", 0, 0.25, 0.125], ["Ru", "4b", 0, 0.25, 0.625], ["O", "16f", 0.0439, 0.0067, 0.6888]], "relaxed_in": "r²SCAN", "starting_structure": "a guess, made by putting other elements into another crystal's structure, and relaxing or resizing it with learned potentials"}, "ground_state": {"method": "r²SCAN", "program": "dft", "energy_above_hull_meV_per_atom": 0, "magnetic_order": "antiferromagnetic"}, "notes_on_the_results": {"notes": ["They are fitted to E = −Σ J e·e over pairs of unit vectors, so a positive J favours parallel spins. There are 5 couplings, out to 8.4 Å, which take in those of longer bonds. The fit has no separate term for one bond within that reach, at 7.51 Å, so its coupling is either missing or taken in by others. The fit misses the energies by 0.01 meV per spin, where those energies span 1.6 meV per spin.", "All of one atom's couplings add up to: Ru +1.74 meV. In such a sum each counts as positive where it favours this order. In the model, parallel spins lie 1.6 meV per spin above this order, with the structure held.", "Cooled in UppASD, the model ends in a spiral or canted state, 0.01 meV per spin below this order. That gain is 1.0% of the cooled state's energy. In that state the Ru–Ru pairs at 4.68 Å that are parallel in this order have a mean cosine of −0.06, and the Ru–Ru pairs at 4.68 Å that are opposed in this order have a mean cosine of −0.06. The gain is under twice what the fit misses its own energies by, so it doesn't show which state is really lower.", "In a classical Monte Carlo (UppASD) the cooled state orders at 3.4 K, against 6.7 K in mean field. That state isn't the collinear order that was calculated, but is nearly level with it and has no net moment either, so its temperatures are taken for the crystal's. In one direction its order has next to no stiffness, since its layers or chains are hardly coupled or since couplings cancel, and a lone layer or chain of such spins never quite orders. So the Monte Carlo's figure is only an estimate: the temperature at which the order spreads across the finite sample that was simulated, or across one of its layers. Whether and where the real crystal orders would depend on its anisotropy and on quantum fluctuations, which are left out.", "The remaining notes are on the crystal's structure and ground state.", "The crystal's relaxation moved far from the starting structure.", "Without a U, the gap in r²SCAN of a compound with moments on an open d shell can be several times too narrow.", "The ground state leaves out spin–orbit coupling, which is strong on Ru, and can change or remove the moments, and with them the order and any gap."]}, "run_times": {"this_property": ["r²SCAN single point, 10 runs (24 atoms, spin-polarised): from 9 s (36 k-points) to 40 s (40 k-points) on 16 vCPUs, summing to 3.8 min.", "r²SCAN single point, 2 runs (12 atoms, 75 k-points, spin-polarised): 15 to 23 s each on 4 vCPUs (Intel Xeon).", "UppASD, classical Heisenberg Monte Carlo temperature scan with the model's ground state (4 spins and 48 couplings per cell, supercells of some thousands of spins): 90 s on 16 vCPUs (AMD EPYC).", "Together these used 88 vCPU-minutes."]}}